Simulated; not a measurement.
{"property": "energy of a planar fault in a random alloy", "host": "Cu", "host_structure": "fcc", "alloy": "Cu(1−x)Ni(x) at x = 0.167", "fault": "midpoint of the slip by 1/6[1 1 -2] on (1 1 1)", "series": ["The midpoint of the slip by 1/6[1 1 -2] on (1 1 1) in fcc Cu(1−x)Ni(x)"], "definition": "The energy is the excess over the same cell before it slips, for each unit of area. The midpoint lies at or near the top of the slip's barrier. It's the mean over six planes, each slipped in turn, with no atoms changing places, and so with no segregation. The alloy is taken as random, in the host's structure, and needn't be stable so.", "method": "r²SCAN, with plane waves and PAW, in a leaning periodic cell of 72 atoms with no vacuum, and one fault in its 12 Å. The cell is a special quasirandom one of our own making, with as many guests in each plane, annealed so that their pairs, and the changes in those on slipping, are near a random alloy's. Its volume and atoms were relaxed. After each slip the atoms and the cell's height relaxed again, with each atomic plane's centre held sideways. The plane waves faded out smoothly about a cutoff of 480 eV, with Gaussian smearing of 0.2 eV, and energies are taken to zero width. It was relaxed on 3×3×2 k-points, and its energy is on 6×6×4. The DFT code's search for lower electronic states ran on each final structure, on the coarser mesh, and included magnetic ones. PBEsol and RPBE repeated every slip as single points on r²SCAN's structures, at 360 and 360 eV. The structures were scaled by 0.997 for PBEsol and 1.027 for RPBE, which brings the pure host to that functional's own volume. There is no spin–orbit coupling, and no vibration or temperature. r²SCAN took 3 such cells, from different seeds, and the energy is their mean. The other methods took the first alone, and add r²SCAN's change from that to the mean. The details below are the first's.", "known_errors": "The energy of slip hasn't been checked against measurements. Denser k-meshes moved three metallic alloys' energies by about 2 mJ/m² or less, which is up to a third of a small one. Six pure metals in this short cell were within 3 mJ/m² of their own records, which is 16% for Ag. Dilute cells from different seeds can be alike, and then understate the error. ", "fault_energy_mJ_per_m2": {"r2SCAN": 211, "PBEsol": 216, "RPBE": 174}, "agreement": "The methods agree on the sign. They span 42, or 21% of their mean size.", "by_cell_r2SCAN_mJ_per_m2": [211, 210, 211], "by_slip_mJ_per_m2": {"r2SCAN": [211, 215, 210, 209, 213, 209], "PBEsol": [216, 219, 215, 214, 218, 214], "RPBE": [175, 178, 174, 173, 176, 173]}, "standard_deviation_of_single_slips_r2SCAN_mJ_per_m2": 2.4, "at_the_fault_r2SCAN": {"on_the_coarser_mesh_mJ_per_m2": 197, "expansion_along_the_normal_ang": 0.06, "bonds_across_a_plane": {"Cu–Cu": {"count": 16.7, "mean_ang": 2.456}, "Cu–Ni": {"count": 6.7, "mean_ang": 2.447}, "Ni–Ni": {"count": 0.7, "mean_ang": 2.431}}}, "before_the_slip_r2SCAN": {"a_ang": 3.555, "a_over_the_host's": 0.9941, "bonds_in_the_cell": {"Cu–Cu": {"count": 300.0, "mean_ang": 2.518}, "Cu–Ni": {"count": 120.0, "mean_ang": 2.506}, "Ni–Ni": {"count": 12.0, "mean_ang": 2.486}}, "mean_bader_charges_e": {"Cu": 0.01, "Ni": -0.06}, "cell_ang": [[7.541, -4.354, 0.0], [0.0, 8.707, 0.0], [0.0, 0.0, 12.314]], "atoms_ang": ["Cu 1.239 0.724 1.023", "Cu 2.506 2.908 1.035", "Cu 3.768 0.719 1.027", "Cu 5.041 2.909 1.012", "Cu 6.275 0.719 1.026", "Cu -0.005 7.253 1.010", "Cu 1.258 5.079 1.034", "Cu 2.522 -1.456 1.017", "Cu 3.796 5.090 1.024", "Ni 5.045 -1.456 1.037", "Ni 6.282 -3.618 1.028", "Cu -0.014 2.904 1.044", "Cu 2.502 1.466 3.082", "Cu 3.756 3.630 3.075", "Cu 5.034 1.450 3.085", "Cu 6.284 3.625 3.074", "Cu -0.007 5.786 3.091", "Cu 1.261 -0.731 3.075", "Cu 2.510 5.796 3.080", "Cu 3.788 -0.728 3.069", "Cu 5.042 -2.889 3.068", "Ni 6.296 -0.722 3.079", "Cu -0.005 1.460 3.076", "Ni 1.227 3.634 3.092", "Cu -0.008 -0.012 5.130", "Cu 1.246 2.189 5.133", "Cu 2.516 0.000 5.129", "Cu 3.787 2.174 5.137", "Cu 5.047 -0.002 5.126", "Ni 6.293 2.164 5.134", "Ni -0.010 4.349 5.118", "Cu 1.239 6.520 5.136", "Cu 2.495 4.349 5.119", "Cu 3.776 -2.177 5.136", "Cu 5.032 4.340 5.130", "Cu 6.285 -2.163 5.135", "Cu 1.253 0.742 7.182", "Cu 2.509 2.901 7.181", "Cu 3.791 0.717 7.193", "Cu 5.041 2.895 7.194", "Cu 6.286 0.714 7.175", "Cu -0.008 7.261 7.189", "Cu 1.243 5.066 7.176", "Cu 2.521 -1.450 7.185", "Cu 3.770 5.087 7.181", "Ni 5.039 -1.459 7.181", "Cu 6.283 -3.615 7.189", "Ni -0.017 2.913 7.164", "Cu 2.536 1.449 9.238", "Cu 3.781 3.623 9.234", "Ni 5.048 1.470 9.251", "Ni 6.274 3.614 9.243", "Cu -0.014 5.819 9.247", "Cu 1.246 -0.727 9.241", "Cu 2.502 5.810 9.246", "Cu 3.788 -0.720 9.228", "Cu 5.030 -2.909 9.233", "Cu 6.280 -0.723 9.217", "Cu -0.006 1.447 9.230", "Cu 1.246 3.621 9.220", "Cu -0.015 -0.016 11.284", "Cu 1.255 2.178 11.288", "Cu 2.503 -0.012 11.284", "Cu 3.782 2.173 11.286", "Cu 5.036 0.008 11.287", "Ni 6.292 2.177 11.265", "Cu 0.001 4.370 11.287", "Ni 1.244 6.526 11.293", "Cu 2.509 4.364 11.288", "Cu 3.767 -2.170 11.292", "Cu 5.041 4.348 11.285", "Cu 6.280 -2.174 11.306"]}, "run_times": ["r²SCAN relaxation of the perfect crystal, in the DFT code (1 atoms): 12 s on 8 vCPUs (AMD EPYC).", "r²SCAN relaxation and single point of the perfect alloy, in the DFT code, 3 runs (72 atoms): 713 to 982 s each on 16 vCPUs (AMD EPYC).", "r²SCAN relaxation and single point of the alloy, slipped on one plane, in the DFT code, 18 runs (72 atoms): 585 to 780 s each on 16 vCPUs (AMD EPYC).", "PBEsol search for the perfect crystal's volume, in the DFT code (1 atoms): 4 s on 8 vCPUs (AMD EPYC).", "PBEsol single points on r²SCAN's structures, in the DFT code, 7 runs (72 atoms): 229 to 259 s each on 16 vCPUs (AMD EPYC).", "RPBE search for the perfect crystal's volume, in the DFT code (1 atoms): 6 s on 8 vCPUs (AMD EPYC).", "RPBE single points on r²SCAN's structures, in the DFT code, 7 runs (72 atoms): 210 to 244 s each on 16 vCPUs (AMD EPYC)."]}